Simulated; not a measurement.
{"formula": "Ba3YAl8", "space_group": "R3m", "property": "orbital make-up of the electronic states", "method": {"name": "r²SCAN, with Löwdin's projections of the states", "program": "our DFT code", "known_error": "In our tests on 61 crystals, our DFT code and VASP agreed within 0.05 eV on a centre and 1 point on a share nine times in ten, but another choice of orbitals often changes a share by 10 to 60% of itself, and typically moves a centre by 0.1 eV, or by 0.3 for an early metal's d and 0.7 for a metal's p."}, "notes": ["Our DFT code projects the states on free atoms' orbitals, made orthogonal by Löwdin's method, and our own script averages over energy, so counts and shares are approximate.", "A shell's centre is the mean energy of the middle 80% of its filled states, over all its element's atoms, and its marks are the means around their 10% and 90% points. Its count includes its share of the bonds, so a formally empty shell has one too.", "Energies are from the Fermi level, and states are counted down to −17 eV. A shell may have gaps between its marks, so its centre is a mean and needn't be a level. Weight in a distant band can pull a mark far out, and the centre too.", "Densities of states are of both spins, and are converged to about 5%, except beside narrow peaks and in dips. Those at the Fermi level are averaged over about 0.1 eV, so beside a steep edge they take in its tail.", "The rest of the states lies in shells that aren't named, such as most elements' outer s, or in no orbital, as between the atoms. Most metals' empty p shells aren't projected on, so their neighbours' counts and shares take in part of that weight.", "The empty d shell of Ba is projected on for the shares, and not for the counts.", "The d shells of Ba and Y are wide enough to take in part of the neighbours' states, so their weight in the filled states and at the Fermi level can be too high.", "These states are calculated without spin–orbit coupling, which would split Ba 5p."], "structure": {"cell": {"a": 5.895, "c": 28.847}, "sites": [["Ba", "3a", 0, 0, 0], ["Ba", "3a", 0, 0, 0.1233], ["Ba", "3a", 0, 0, 0.4974], ["Y", "3a", 0, 0, 0.6234], ["Al", "3a", 0, 0, 0.3111], ["Al", "3a", 0, 0, 0.8102], ["Al", "9b", 0.166, 0.834, 0.8977], ["Al", "9b", 0.1692, 0.8308, 0.3908]], "relaxed_in": "r²SCAN", "starting_structure": "a guess, made by putting other elements into a structure that a learned potential had relaxed, and scaling its cell"}, "values": {"filled_shells": {"Ba 5p": {"electrons_per_atom": 5.9, "centre_eV": -13.49, "lower_mark_eV": -14.1, "upper_mark_eV": -11.9}, "Y 4d": {"electrons_per_atom": 2.1, "centre_eV": -1.8, "lower_mark_eV": -5.5, "upper_mark_eV": -0.3}, "Al 3p": {"electrons_per_atom": 2.4, "centre_eV": -2.54, "lower_mark_eV": -7.3, "upper_mark_eV": -0.5}}, "states_at_the_fermi_level_per_eV_per_atom": 0.41, "mean_states_per_eV_per_atom_in_ranges_from_the_fermi_level": {"−1.5 to 0 eV": 0.59, "−0.3 to 0 eV": 0.52, "0 to 0.3 eV": 0.45, "0 to 1.5 eV": 0.46}, "shares_at_the_fermi_level_percent": {"Al 3p": 46, "Ba 5d": 26, "Y 4d": 13, "the rest": 15}, "states_at_the_fermi_level_per_eV_per_atom_of_its_element": {"Ba 5d": 0.42, "Y 4d": 0.65, "Al 3p": 0.28}}, "ground_state": {"method": "r²SCAN", "program": "our DFT code", "energy_above_hull_meV_per_atom": 101, "magnetic_order": "none"}, "notes_on_the_results": {"notes": ["Within 1.5 eV of the Fermi level the density of states, per eV and atom and averaged over about 0.1 eV, is highest (0.96) at −1.30 eV. It stays above half of that from −1.98 to −0.98 eV, which reaches beyond those 1.5 eV. Within 1.5 eV of the Fermi level it is lowest (0.23) at +0.75 eV."]}, "run_times": {"this_property": ["Our DFT code, r²SCAN single point with density of states, 2 runs (12 atoms, 7×7×7 k-mesh, 13×13×13 k-mesh for the density of states): 43 to 44 s each on 16 vCPUs (AMD EPYC).", "Of these, the runs added for the analysis of the shells (methods run: r²SCAN) used 12 vCPU-minutes.", "Of these, the runs added for the analysis of the Fermi level (methods run: r²SCAN) used 11 vCPU-minutes.", "A calculation may also rest on runs that weren't added for it."]}}